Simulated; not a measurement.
{"formula": "Ag3Ga3SiSe8", "space_group": "P-4", "property": "orbital make-up of the electronic states", "method": {"name": "r²SCAN+rVV10, with Löwdin's projections of the states", "program": "our DFT code", "known_error": "In our tests on 61 crystals, our DFT code and VASP agreed within 0.05 eV on a centre and 1 point on a share nine times in ten, but another choice of orbitals often changes a share by 10 to 60% of itself, and typically moves a centre by 0.1 eV, or by 0.3 for an early metal's d and 0.7 for a metal's p."}, "notes": ["Our DFT code projects the states on free atoms' orbitals, made orthogonal by Löwdin's method, and our own script averages over energy, so counts and shares are approximate.", "A shell's centre is the mean energy of the middle 80% of its filled states, over all its element's atoms, and its marks are the means around their 10% and 90% points. Its count includes its share of the bonds, so a formally empty shell has one too.", "The shares of the highest filled and the lowest empty state are means over any states that are degenerate with them. Those within 0.3 eV can differ, since a flatter band nearby can outweigh that state.", "These states are calculated without spin–orbit coupling, which would split Se 4p.", "The remaining notes are on the crystal's structure and ground state.", "r²SCAN+rVV10 puts Cu's and Ag's filled d levels too high, so such a compound's gap is typically 0.6 to 1.1 eV too narrow, and can close."], "caution": "Some of these results are doubtful; see the notes after them.", "values": {"filled_shells": {"Ag 4d": {"electrons_per_atom": 9.8, "centre_eV": -3.07, "lower_mark_eV": -4.1, "upper_mark_eV": -1.2}, "Ga 4s": {"electrons_per_atom": 1.0, "centre_eV": -7.44, "lower_mark_eV": -13.6, "upper_mark_eV": -4.0}, "Ga 4p": {"electrons_per_atom": 1.7, "centre_eV": null, "lower_mark_eV": null, "upper_mark_eV": -1.6}, "Si 3p": {"electrons_per_atom": 2.3, "centre_eV": null, "lower_mark_eV": null, "upper_mark_eV": -2.4}, "Se 4p": {"electrons_per_atom": 4.6, "centre_eV": -2.77, "lower_mark_eV": -5.7, "upper_mark_eV": -0.6}}, "shares_within_0.3_eV_of_the_valence_band_top_percent": {"Se 4p": 71, "Ag 4d": 23, "Ga 4p": 1, "the rest": 3}, "shares_within_0.3_eV_of_the_conduction_band_bottom_percent": {"Ga 4s": 24, "Se 4p": 23, "Ag 4d": 1, "Ga 4p": 1, "the rest": 51}, "shares_of_the_highest_filled_state_percent": {"Se 4p": 73, "Ag 4d": 23, "Ga 4p": 1, "the rest": 3}, "shares_of_the_lowest_empty_state_percent": {"Ga 4s": 24, "Se 4p": 16, "Ag 4d": 1, "the rest": 59}}, "structure": {"cell": {"a": 5.967, "c": 10.415}, "sites": [["Ag", "1a", 0, 0, 0], ["Ag", "2g", 0, 0.5, 0.2648], ["Ga", "1c", 0.5, 0.5, 0], ["Ga", "2g", 0, 0.5, 0.7375], ["Si", "1b", 0, 0, 0.5], ["Se", "4h", 0.2226, 0.2548, 0.6032], ["Se", "4h", 0.2504, 0.7192, 0.8683]], "relaxed_in": "r²SCAN+rVV10", "starting_structure": "a guess, made by putting other elements into another crystal's structure, and relaxing or resizing it with learned potentials"}, "ground_state": {"method": "r²SCAN+rVV10", "program": "our DFT code", "energy_above_hull_meV_per_atom": 3, "magnetic_order": "none"}, "notes_on_the_results": {"notes": ["Part of Ga 4p lies far down, among the s bands, which pull its lower mark down to −13.2 eV, and can pull its centre too, which comes out at −5.77 eV, so neither is given as a value.", "Part of Si 3p lies far down, among the s bands, which pull its lower mark down to −13.1 eV, and can pull its centre too, which comes out at −6.00 eV, so neither is given as a value.", "Energies are from the valence-band top, and states are counted down to −12 eV, or −17 for Ga 4s, Ga 4p, Si 3p and Se 4p. A shell may have gaps between its marks, so its centre is a mean and needn't be a level. Weight in a distant band can pull a mark far out, and the centre too.", "The rest of the states lies in shells that aren't named, such as most elements' outer s, or in no orbital, as between the atoms. At the conduction-band bottom it is so large that the named shells are a poor description. Most metals' empty p shells aren't projected on, so their neighbours' counts and shares take in part of that weight."]}, "run_times": {"this_property": ["Our DFT code, r²SCAN+rVV10 single point with density of states (15 atoms, 75 k-points, 600-point k-mesh for the density of states): 54 s on 16 vCPUs (AMD EPYC)."]}}